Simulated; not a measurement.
{"formula": "K2RaPb4", "space_group": "C2/c", "property": "orbital make-up of the electronic states", "method": {"name": "r²SCAN, with Löwdin's projections of the states", "program": "our DFT code", "known_error": "In our tests on 61 crystals, our DFT code and VASP agreed within 0.05 eV on a centre and 1 point on a share nine times in ten, but another choice of orbitals often changes a share by 10 to 60% of itself, and typically moves a centre by 0.1 eV, or by 0.3 for an early metal's d and 0.7 for a metal's p."}, "notes": ["Our DFT code projects the states on free atoms' orbitals, made orthogonal by Löwdin's method, and our own script averages over energy, so counts and shares are approximate.", "A shell's centre is the mean energy of the middle 80% of its filled states, over all its element's atoms, and its marks are the means around their 10% and 90% points. Its count includes its share of the bonds, so a formally empty shell has one too.", "Energies are from the Fermi level, and states are counted down to −17 eV. A shell may have gaps between its marks, so its centre is a mean and needn't be a level. Weight in a distant band can pull a mark far out, and the centre too.", "Densities of states are of both spins, and are converged to about 5%, except beside narrow peaks and in dips. Those at the Fermi level are averaged over about 0.1 eV, so beside a steep edge they take in its tail.", "The empty d shell of K isn't projected on, though those of Ca, Sr and Ba are. So the other atoms' figures take in part of that weight, and can read up to about a fifth higher than they would beside one of those three.", "The rest of the states lies in shells that aren't named, such as most elements' outer s, or in no orbital, as between the atoms. Most metals' empty p shells aren't projected on, so their neighbours' counts and shares take in part of that weight.", "The empty d shell of Ra is projected on for the shares, and not for the counts.", "The d shell of Ra is wide enough to take in part of the neighbours' states, so its weight at the Fermi level can be too high.", "These states are calculated without spin–orbit coupling, which would split Pb 6p.", "The remaining notes are on the crystal's structure and ground state.", "Nearly all the compounds of Ra from which the hull is built are copies of like elements' compounds, so a missing competing phase is likelier than usual."], "caution": "Some of these results are doubtful; see the notes after them.", "structure": {"cell": {"a": 21.053, "b": 7.434, "c": 7.059, "beta": 93.95}, "sites": [["K", "8f", 0.1993, 0.0877, 0.2005], ["Ra", "4e", 0, 0.2692, 0.25], ["Pb", "8f", 0.0747, 0.2277, 0.7708], ["Pb", "8f", 0.1491, 0.4824, 0.5165]], "relaxed_in": "r²SCAN", "starting_structure": "a guess, made by putting other elements into another crystal's structure, with its cell estimated from like compounds, by learned potentials and a fit to DFT's volumes"}, "values": {"filled_shells": {"K 3p": {"electrons_per_atom": 6.0, "centre_eV": -15.62, "lower_mark_eV": -15.8, "upper_mark_eV": -15.5}, "Pb 6s": {"electrons_per_atom": 1.7, "centre_eV": -8.26, "lower_mark_eV": -10.0, "upper_mark_eV": -5.5}, "Pb 6p": {"electrons_per_atom": 2.9, "centre_eV": -1.65, "lower_mark_eV": -5.9, "upper_mark_eV": -0.7}}, "states_at_the_fermi_level_per_eV_per_atom": 0.15, "mean_states_per_eV_per_atom_in_ranges_from_the_fermi_level": {"−1.5 to 0 eV": 0.64, "−0.3 to 0 eV": 0.11, "0 to 0.3 eV": 0.11, "0 to 1.5 eV": 0.44}, "shares_at_the_fermi_level_percent": {"Pb 6p": 73, "Ra 6d": 11, "Pb 6s": 8, "the rest": 7}, "states_at_the_fermi_level_per_eV_per_atom_of_its_element": {"Ra 6d": 0.12, "Pb 6s": 0.022, "Pb 6p": 0.2}}, "ground_state": {"method": "r²SCAN", "program": "our DFT code", "energy_above_hull_meV_per_atom": 12, "magnetic_order": "none"}, "notes_on_the_results": {"notes": ["Averaged over about 0.1 eV, the curve that gives the ranges' means has 0.066 at its own Fermi level, so the figures at the Fermi level depend much on how the states are smeared and sampled.", "Within 1.5 eV of the Fermi level the density of states, per eV and atom and averaged over about 0.1 eV, is highest (1.01) at −1.20 eV. It stays above half of that from −1.83 to −0.53 eV, which reaches beyond those 1.5 eV. Within 1.5 eV of the Fermi level it is lowest (0.066) at the Fermi level.", "The remaining notes are on the crystal's structure and ground state.", "The ground state's bands, in r²SCAN, touch or overlap only slightly, and that functional can close a real gap."]}, "run_times": {"this_property": ["Our DFT code, r²SCAN single point with density of states, 2 runs (14 atoms, 4×4×4 k-mesh, 10×10×10 k-mesh for the density of states): 2.0 to 2.3 min each on 16 vCPUs (Intel Xeon).", "Of these, the runs added for the analysis of the shells (methods run: r²SCAN) used 32 vCPU-minutes.", "Of these, the runs added for the analysis of the Fermi level (methods run: r²SCAN) used 36 vCPU-minutes.", "A calculation may also rest on runs that weren't added for it."]}}